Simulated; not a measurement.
{"formula": "NiGeS3", "space_group": "C2/m", "property": "effective masses", "method": {"name": "r²SCAN+rVV10 without spin–orbit coupling or phonons, as the bare bands' conductivity masses, averaged over each edge's carriers at 300 K", "program": "The DFT code and BoltzTraP2 26.3.1", "known_error": "We have no test on the edges of a gap that may lie between d levels, whose masses depend strongly on the functional."}, "notes": ["A carrier's mass is the harmonic mean over directions.", "The distance to the next band is the least at one k-point, among the states within 0.1 eV of the edge.", "Coordinates of k are in the reciprocal axes of the conventional cell."], "caution": "Some of these results are doubtful; see the notes after them.", "values": {"electron_mass_mₑ": 0.7, "electron_masses_by_direction_mₑ": {"along b": 0.44, "at 7° from the normal to the ab plane": 0.6, "at 7° from a": 2.8}, "electron_density_of_states_mass_mₑ": 1.3, "effective_density_of_conduction_states_at_300_K_per_cm3": 3.8e+19, "conduction_bottom_at": "near k = (0.08, 0.23, 0.48)", "distance_to_the_next_conduction_band_eV": 0.11, "hole_mass_mₑ": 2.4, "hole_masses_by_direction_mₑ": {"at 6° from [10−1]": 1.4, "along b": 3.1, "at 22° from the normal to the ab plane": 3.8}, "hole_density_of_states_mass_mₑ": 3.2, "effective_density_of_valence_states_at_300_K_per_cm3": 1.5e+20, "valence_top_at": "near k = (0.28, 0, 0.43)", "distance_to_the_next_valence_band_eV": 0.13}, "structure": {"cell": {"a": 14.129, "b": 3.339, "c": 8.877, "beta": 105.19}, "sites": [["Ni", "4i", 0.1152, 0, 0.4666], ["Ge", "4i", 0.4143, 0, 0.2013], ["S", "4i", 0.1293, 0, 0.9648], ["S", "4i", 0.3234, 0, 0.3742], ["S", "4i", 0.4225, 0, 0.6997]], "relaxed_in": "r²SCAN+rVV10", "starting_structure": "a guess, made by putting other elements into another crystal's structure, and relaxing or resizing it with learned potentials"}, "ground_state": {"method": "r²SCAN+rVV10", "program": "dft", "energy_above_hull_meV_per_atom": 32, "magnetic_order": "none"}, "notes_on_the_results": {"notes": ["HSE06 puts the valence top at Γ, so the holes' masses may differ from these.", "The gap of these bands, 0.98 eV, is well under HSE06's with spin–orbit coupling, 2.48, but HSE06 can overstate the gaps of such compounds, so either may be the nearer.", "The remaining notes are on the crystal's structure and ground state.", "At its size, the gap in r²SCAN+rVV10 is typically 20 to 40% too narrow, by our tests, and can be under half the real one."]}, "run_times": {"this_property": ["r²SCAN+rVV10 single point with band energies, 5 runs (10 atoms, 60 k-points): from 6 s (bands at 82 k-points) to 24 s (bands at 320 k-points) on 16 vCPUs (AMD EPYC), summing to 64 s.", "r²SCAN+rVV10 single point with band energies (10 atoms, 60 k-points, bands at 2 k-points): 8 s on 4 vCPUs (AMD EPYC).", "BoltzTraP2, band interpolation and Boltzmann transport (10 atoms, 4 bands, 572 irreducible k-points): 7 s on 4 vCPUs (Intel Xeon).", "Together these used 18 vCPU-minutes."]}}